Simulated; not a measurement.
{"material": "I4/mmm MoSi₂(001) on I-4 Cu₂ZnSnSe₄(100)", "family": "metals on semiconductors and insulators", "design": {"substrate": "Cu2ZnSnSe4", "film": "MoSi2", "fit": 1}, "method": "One abrupt interface between two stoichiometric slabs in vacuum, at 0 K, with the film strained to the substrate. Indices are on the axes of each space group's standard setting. Each crystal was relaxed beforehand in r²SCAN+rVV10 in VASP. The learned potential PET-MAD ranked its faces and endings, and with D3 chose the arrangement, and but for magnetic metals and some other magnets set the film's thinning and inner displacements and each slab's far face, which DFT holds as they are. r²SCAN+rVV10 in our DFT code (PAW, 480 eV, dipole correction) relaxed up to 6 Å on each side of the interface, and the same atoms of each slab alone, for up to three pairs of endings. The values are those of the pair with the highest work of separation less the cost of its two cuts, which is the potential's less what the bare slabs gain in DFT. Band edges are those of the unstrained bulk crystals in HSE06, plus any spin–orbit shift from r²SCAN in VASP, lined up by the atoms' potentials in each slab's middle, and followed to the interface along any field there.", "check_against_measurements": {"summary": "The barriers were compared with published measurements on 249 pairs, whatever face was measured and with a pair's two barriers related by its measured gap, and were 0.45 eV off for electrons and 0.53 for holes (root mean square), with the largest misses on wide gaps. Their differences between two substrates under one metal beat predicting none, though for electrons only narrowly without the gaps of over 5 eV, but those between two metals on one substrate didn't: they were 0.44 eV off against 0.38, though 70% of those measured at 0.2 eV or more had the right sign. The works were compared with those of 62 pairs, mostly from liquid drops on ceramics or glass and then raised by 28% (the median by which the solid metals' calculated surface energies exceed their liquids' measured surface tensions), and were 0.76 J/m² too high on average, most of all on nitrides, SiC and diamond, and their differences were worse than predicting none (1.04 against 0.54 J/m²). The dipole is unchecked. Where two metals' barriers were calculated to differ by 0.65 eV or more, the measured difference was typically a third of that, so a ranking of metals is the calculation's, and may not hold in real contacts. The 25 electron barriers that were calculated at 0.6 eV or less, with 1.5 eV or more for holes, were 0.5 eV too low on average. About a fifth of the library was added after this comparison: most of its magnets, ordered alloys and semimetals, every crystal of over 24 atoms, and those with Pr, Nd or a noble gas. Eleven electron barriers with those metals, seven of them Cr's, were then 0.77 eV off, or 0.43 without Cr on BN, which was 2.2 eV too low. Three more were stopped unfinished.", "properties": {"electron barrier": {"bar": "missed, with an error in a change of substrate of 0.63 eV, against a bar of 0.40 and 1.31 for predicting no change", "least_change_taken_as_resolved": "0.65 eV"}, "hole barrier": {"bar": "missed, with an error in a change of substrate of 0.80 eV, against a bar of 0.40 and 1.71 for predicting no change", "least_change_taken_as_resolved": "0.8 eV"}}, "failed": {"a barrier's change between two metals on one substrate": "an error of 0.44 eV, against a bar of 0.40 and 0.38 for predicting no change", "work of separation": "an error in a change of 1.04 J/m², against a bar of 0.45 and 0.54 for predicting no change"}}, "warnings": ["Nothing tests how far the two crystals would react in time, or whether this interface could be grown. Other faces, endings or oxygen contents can give very different values."], "caution": "Some of these results are doubtful; see the notes after them.", "substrate": {"formula": "Cu2ZnSnSe4", "space_group": "I-4", "lattice_lengths_A": [5.678, 5.678, 11.33], "face": "(100)", "cells_in_the_ending": 1, "outer_planes_before_relaxing": "Se₂, Cu₂ZnSn at 1.5 Å, Se₄ at 2.9 Å (the cut goes through a plane of Se₄, and leaves it partly filled, with Se₂)", "on_the_relaxed_bare_face": "each element's outermost atom lies at a depth of 0.0 Å for Se, 1.4 Å for Sn, 1.5 Å for Zn and 1.6 Å for Cu", "hse06_gap_eV": 0.76, "r2scan_rvv10_gap_without_spin_orbit_coupling_eV": 0.08, "spin_orbit_coupling_included": true, "bare_ionisation_energy_eV": 5.28, "bare_electron_affinity_eV": 4.52}, "film": {"formula": "MoSi2", "space_group": "I4/mmm", "lattice_lengths_A": [3.198, 3.198, 7.817], "face": "(001)", "cells_in_the_ending": 1, "outer_planes_before_relaxing": "Si, Mo at 1.3 Å, Si at 2.6 Å", "on_the_relaxed_bare_face": "each element's outermost atom lies at a depth of 0.0 Å for Si and 1.2 Å for Mo", "note": "The lattice lengths are the unstrained crystal's, and the bare levels the strained film's.", "bare_work_function_eV": 4.63}, "fit": "13 cells of MoSi₂(001) on 2 of Cu₂ZnSnSe₄(100), with [2-30] along [001], in 128.7 Å² and 245 atoms; the film is strained by −1.5% and −1.7% in the plane and +0.9% along its normal", "values": {"electron_barrier_eV": 0.15, "hole_barrier_eV": 0.61, "work_of_separation_J_per_m2": 1.37, "shortest_distance_across_A": 2.3, "interface_dipole_eV": -0.05}, "standard_errors": {"electron_barrier_eV": 0.2, "hole_barrier_eV": 0.2, "interface_dipole_eV": 0.2}, "definitions": {"electron_barrier_eV": "The substrate's conduction edge less the Fermi level.", "hole_barrier_eV": "The Fermi level less the substrate's valence edge.", "work_of_separation_J_per_m2": "The energy to part the interface into two relaxed slabs, with the film still strained.", "shortest_distance_across_A": "The shortest distance between an atom of the substrate and one of the film.", "interface_dipole_eV": "How far joining raises the film's levels against the substrate's, from where a common vacuum level puts them.", "standard_errors": "Rough allowances for tied endings, a field in a slab, charge in r²SCAN's bands or a semimetal's gap on the k-mesh. They aren't statistical, and leave out the method's own error."}, "search": ["the learned potential PET-MAD, with D3's dispersion, relaxed 32 placings of 2 pairs of endings, and has a work of separation of 1.20 J/m² for this one", "Cu₂ZnSnSe₄ ends, before relaxing and in one cell of its face, in Se₂, Cu₂ZnSn at 1.5 Å, Se₄ at 2.9 Å (the cut goes through a plane of Se₄, and leaves it partly filled, with Se₂)", "MoSi₂ ends, before relaxing and in one cell of its face, in Si, Mo at 1.3 Å, Si at 2.6 Å"], "other_endings": ["in the same DFT with Cu₂ZnSnSe₄ ending in another arrangement of the same planes, which ranks 0.26 J/m² behind: electron barrier 0.14 eV, hole barrier 0.63 eV, dipole −0.75 eV and work of separation 1.08 J/m², with a bare ionisation energy of 6.00 eV for Cu₂ZnSnSe₄ and Si–Cu nearest across (its joined cell's furthest atom, of Se, moved 1.84 Å; less sure, for charge in r²SCAN's own bands, a rearranged joined cell and the start of a reaction or of mixing)"], "bonding": "shortest distance across 2.30 Å (Si–Cu, the film's atom first); contacts within 1.17 times their covalent radii and 0.7 Å of both atoms' shortest: Si–Cu 5.4 per nm² at 2.30–2.65 Å, Si–Se 5.4 per nm² at 2.32–2.70 Å, Si–Sn 1.6 per nm² at 2.69–2.77 Å, Mo–Se 2.3 per nm² at 2.70–2.91 Å, Mo–Cu 0.8 per nm² at 2.74 Å", "structure": {"cell_A": [[0.0, 11.33, 0.0], [-11.357, 0.0, 0.0], [0.0, 0.0, 48.0]], "symbols": "Se Se Cu Cu Zn Sn Se Se Se Se Cu Cu Zn Sn Se Se Se Se Cu Cu Zn Sn Se Se Se Se Cu Cu Zn Sn Se Se Se Se Cu Cu Zn Sn Se Se Se Se Cu Cu Zn Sn Se Se Se Se Cu Cu Zn Sn Se Se Se Se Cu Cu Zn Sn Se Se Se Se Cu Cu Zn Sn Se Se Se Se Cu Cu Zn Sn Se Se Se Se Cu Cu Zn Sn Se Se Se Se Cu Cu Zn Sn Se Se Se Se Cu Cu Zn Sn Se Se Se Se Cu Cu Zn Sn Se Se Se Se Cu Cu Zn Sn Se Se Se Se Cu Cu Zn Sn Se Se Si Mo Si Si Mo Si Si Mo Si Si Mo Si Si Mo Si Si Mo Si Si Mo Si Si Mo Si Si Mo Si Si Mo Si Si Mo Si Si Mo Si Si Mo Si Si Mo Si Si Mo Si Si Mo Si Si Mo Si Si Mo Si Si Mo Si Si Mo Si Si Mo Si Si Mo Si Si Mo Si Si Mo Si Si Mo Si Si Mo Si Si Mo Si Si Mo Si Si Mo Si Si Mo Si Si Mo Si Si Mo Si Si Mo Si Si Mo Si Si Mo Si Si Mo Si Si Mo Si Si Mo Si Si Mo Si", "substrate_atoms": 128, "positions_from_the_learned_potential_A": [[-0.84, 0.91, 7.05], [-4.72, 10.59, 6.93], [-2.93, 5.53, 9.3], [-5.21, 9.15, 8.66], [-2.87, 0.1, 8.44], [-5.09, 3.03, 8.14], [-4.45, 7.16, 9.72], [-1.42, 9.96, 9.81], [-1.31, 4.07, 9.83], [-4.17, 1.42, 10.01], [-5.69, 11.32, 11.22], [-2.8, 2.86, 11.3], [-5.75, 5.61, 11.25], [-2.85, 8.49, 11.31], [-1.47, 1.36, 12.6], [-4.16, 4.31, 12.65], [-4.36, 9.97, 12.75], [-1.37, 7.02, 12.8], [-2.84, 5.67, 14.12], [-5.68, 8.5, 14.12], [-2.84, 11.33, 14.12], [-5.68, 2.83, 14.12], [-4.31, 7.02, 15.44], [-1.32, 9.97, 15.49], [-1.52, 4.31, 15.59], [-4.21, 1.36, 15.64], [-5.68, 0.0, 16.96], [-2.84, 2.83, 16.96], [-5.68, 5.67, 16.96], [-2.84, 8.5, 16.96], [-1.47, 1.36, 18.28], [-4.16, 4.31, 18.32], [-4.36, 9.97, 18.43], [-1.37, 7.02, 18.48], [-2.84, 5.67, 19.8], [-5.68, 8.5, 19.8], [-2.84, 0.0, 19.8], [-5.68, 2.83, 19.8], [-4.31, 7.02, 21.12], [-1.32, 9.97, 21.16], [-1.52, 4.31, 21.27], [-4.21, 1.36, 21.32], [-5.68, 0.0, 22.64], [-2.84, 2.83, 22.64], [-5.68, 5.67, 22.64], [-2.84, 8.5, 22.64], [-1.47, 1.36, 23.96], [-4.16, 4.31, 24.0], [-4.31, 10.04, 24.1], [-1.37, 7.01, 24.13], [-2.76, 5.57, 25.48], [-5.68, 8.57, 25.45], [-2.79, 0.03, 25.54], [-5.62, 2.74, 25.48], [-4.09, 7.22, 26.64], [-1.38, 9.95, 26.9], [-1.52, 4.05, 26.91], [-4.22, 1.28, 27.17], [-5.55, 11.02, 28.64], [-2.76, 2.67, 28.55], [-5.82, 5.86, 27.45], [-3.42, 9.16, 28.49], [-4.41, 4.45, 29.04], [-1.68, 6.49, 29.36], [-6.52, 0.91, 7.05], [-10.4, 10.59, 6.93], [-8.61, 5.53, 9.3], [-10.89, 9.15, 8.66], [-8.55, 0.1, 8.44], [-10.77, 3.03, 8.14], [-10.12, 7.16, 9.72], [-7.1, 9.96, 9.81], [-6.99, 4.07, 9.83], [-9.85, 1.42, 10.01], [-0.01, 11.32, 11.22], [-8.48, 2.86, 11.3], [-0.07, 5.61, 11.25], [-8.53, 8.49, 11.31], [-7.15, 1.36, 12.6], [-9.84, 4.31, 12.65], [-10.04, 9.97, 12.75], [-7.04, 7.02, 12.8], [-8.52, 5.67, 14.12], [0.0, 8.5, 14.12], [-8.52, 11.33, 14.12], [-11.36, 2.83, 14.12], [-9.99, 7.02, 15.44], [-7.0, 9.97, 15.49], [-7.2, 4.31, 15.59], [-9.88, 1.36, 15.64], [-11.36, 0.0, 16.96], [-8.52, 2.83, 16.96], [-11.36, 5.67, 16.96], [-8.52, 8.5, 16.96], [-7.15, 1.36, 18.28], [-9.84, 4.31, 18.32], [-10.04, 9.97, 18.43], [-7.04, 7.02, 18.48], [-8.52, 5.67, 19.8], [-11.36, 8.5, 19.8], [-8.52, 0.0, 19.8], [0.0, 2.83, 19.8], [-9.99, 7.02, 21.12], [-7.0, 9.97, 21.16], [-7.2, 4.31, 21.27], [-9.88, 1.36, 21.32], [-11.36, 0.0, 22.64], [-8.52, 2.83, 22.64], [-11.36, 5.67, 22.64], [-8.52, 8.5, 22.64], [-7.15, 1.36, 23.96], [-9.84, 4.31, 24.0], [-9.99, 10.04, 24.13], [-7.01, 7.06, 24.15], [-8.46, 5.66, 25.46], [-0.11, 8.6, 25.37], [-8.4, 0.02, 25.53], [-11.22, 2.68, 25.5], [-9.99, 7.15, 26.58], [-6.96, 10.01, 26.92], [-7.29, 4.08, 26.85], [-9.74, 1.24, 27.23], [-11.24, 11.09, 28.33], [-8.46, 1.99, 29.2], [-11.31, 5.65, 27.83], [-9.15, 9.17, 28.17], [-9.73, 4.4, 29.27], [-7.37, 7.08, 28.87], [-9.91, 2.6, 41.07], [-7.73, 3.03, 39.8], [-9.91, 2.6, 38.55], [-0.74, 2.16, 37.23], [-9.92, 2.6, 35.95], [-7.73, 3.02, 34.65], [-9.9, 2.59, 33.37], [-7.72, 3.03, 32.03], [-9.99, 2.56, 30.89], [-10.78, 6.96, 41.07], [-8.6, 7.39, 39.8], [-10.79, 6.96, 38.55], [-1.62, 6.52, 37.23], [-10.79, 6.96, 35.95], [-8.61, 7.39, 34.67], [-10.81, 6.95, 33.36], [-8.61, 7.39, 32.16], [-10.77, 7.02, 30.86], [-1.17, 4.34, 41.07], [-10.35, 4.78, 39.8], [-1.18, 4.34, 38.55], [-3.36, 3.91, 37.23], [-1.18, 4.34, 35.95], [-10.36, 4.78, 34.65], [-1.16, 4.35, 33.35], [-10.34, 4.79, 32.03], [-1.22, 4.3, 30.85], [-0.3, 11.32, 41.07], [-9.48, 0.42, 39.8], [-0.3, 11.31, 38.55], [-2.49, 10.88, 37.23], [-0.31, 11.31, 35.95], [-9.48, 0.42, 34.64], [-0.29, 11.32, 33.3], [-9.46, 0.41, 32.06], [-0.35, 11.31, 30.6], [-2.05, 8.7, 41.07], [-11.22, 9.14, 39.8], [-2.05, 8.7, 38.55], [-4.24, 8.26, 37.23], [-2.05, 8.7, 35.95], [-11.24, 9.14, 34.65], [-2.06, 8.7, 33.34], [-11.24, 9.13, 32.07], [-2.02, 8.75, 30.77], [-3.79, 6.09, 41.07], [-1.61, 6.52, 39.8], [-3.8, 6.08, 38.55], [-5.98, 5.65, 37.23], [-3.8, 6.08, 35.95], [-1.62, 6.52, 34.66], [-3.79, 6.09, 33.37], [-1.63, 6.52, 32.07], [-3.88, 6.05, 30.84], [-5.54, 3.47, 41.07], [-3.36, 3.91, 39.8], [-5.54, 3.47, 38.55], [-7.73, 3.03, 37.23], [-5.55, 3.47, 35.95], [-3.36, 3.9, 34.66], [-5.56, 3.45, 33.39], [-3.36, 3.9, 32.12], [-5.55, 3.48, 30.87], [-2.92, 1.73, 41.07], [-0.74, 2.16, 39.8], [-2.92, 1.73, 38.55], [-5.11, 1.29, 37.23], [-2.93, 1.73, 35.95], [-0.75, 2.15, 34.66], [-2.92, 1.71, 33.34], [-0.73, 2.16, 32.09], [-2.86, 1.67, 30.66], [-4.67, 10.44, 41.07], [-2.49, 10.88, 39.8], [-4.67, 10.44, 38.55], [-6.86, 10.01, 37.23], [-4.68, 10.44, 35.95], [-2.48, 10.88, 34.65], [-4.67, 10.45, 33.34], [-2.5, 10.89, 32.08], [-4.69, 10.51, 30.74], [-6.42, 7.83, 41.07], [-4.23, 8.26, 39.8], [-6.42, 7.83, 38.55], [-8.61, 7.39, 37.23], [-6.42, 7.83, 35.95], [-4.23, 8.27, 34.65], [-6.42, 7.83, 33.4], [-4.25, 8.25, 32.03], [-6.43, 7.78, 30.88], [-8.16, 5.21, 41.07], [-5.98, 5.65, 39.8], [-8.16, 5.21, 38.55], [-10.35, 4.78, 37.23], [-8.17, 5.21, 35.95], [-5.99, 5.65, 34.68], [-8.18, 5.18, 33.37], [-5.99, 5.64, 32.19], [-8.09, 5.32, 30.83], [-7.29, 0.86, 41.07], [-5.11, 1.29, 39.8], [-7.29, 0.86, 38.55], [-9.48, 0.42, 37.23], [-7.3, 0.85, 35.95], [-5.11, 1.29, 34.66], [-7.29, 0.86, 33.29], [-5.09, 1.32, 32.08], [-7.07, 0.75, 30.57], [-9.04, 9.57, 41.07], [-6.86, 10.01, 39.8], [-9.04, 9.57, 38.55], [-11.23, 9.14, 37.23], [-9.04, 9.57, 35.95], [-6.86, 10.02, 34.66], [-9.04, 9.59, 33.38], [-6.86, 9.99, 32.07], [-9.03, 9.56, 30.85]], "relaxed_positions_A": [[-0.84, 0.91, 7.05], [-4.72, 10.59, 6.93], [-2.93, 5.53, 9.3], [-5.21, 9.15, 8.66], [-2.87, 0.1, 8.44], [-5.09, 3.03, 8.14], [-4.45, 7.16, 9.72], [-1.42, 9.96, 9.81], [-1.31, 4.07, 9.83], [-4.17, 1.42, 10.01], [-5.69, 11.32, 11.22], [-2.8, 2.86, 11.3], [-5.75, 5.61, 11.25], [-2.85, 8.49, 11.31], [-1.47, 1.36, 12.6], [-4.16, 4.31, 12.65], [-4.36, 9.97, 12.75], [-1.37, 7.02, 12.8], [-2.84, 5.67, 14.12], [-5.68, 8.5, 14.12], [-2.84, 11.33, 14.12], [-5.68, 2.83, 14.12], [-4.31, 7.02, 15.44], [-1.32, 9.97, 15.49], [-1.52, 4.31, 15.59], [-4.21, 1.36, 15.64], [-5.68, 0.0, 16.96], [-2.84, 2.83, 16.96], [-5.68, 5.67, 16.96], [-2.84, 8.5, 16.96], [-1.47, 1.36, 18.28], [-4.16, 4.31, 18.32], [-4.36, 9.97, 18.43], [-1.37, 7.02, 18.48], [-2.84, 5.67, 19.8], [-5.68, 8.5, 19.8], [-2.84, 0.0, 19.8], [-5.68, 2.83, 19.8], [-4.31, 7.02, 21.12], [-1.32, 9.97, 21.16], [-1.52, 4.31, 21.27], [-4.21, 1.36, 21.32], [-5.68, 0.0, 22.64], [-2.84, 2.83, 22.64], [-5.68, 5.67, 22.64], [-2.84, 8.5, 22.64], [-1.47, 1.36, 23.96], [-4.16, 4.31, 24.0], [-4.32, 10.02, 24.1], [-1.36, 7.01, 24.14], [-2.73, 5.53, 25.5], [-5.63, 8.47, 25.41], [-2.74, -0.02, 25.52], [-5.62, 2.75, 25.47], [-4.03, 7.2, 26.67], [-1.28, 9.99, 26.93], [-1.51, 4.05, 26.97], [-4.18, 1.26, 27.06], [-5.38, 10.92, 28.48], [-2.76, 2.56, 28.58], [-5.68, 5.84, 27.61], [-3.33, 9.15, 28.46], [-4.24, 4.39, 29.35], [-1.7, 6.51, 29.46], [-6.52, 0.91, 7.05], [-10.4, 10.59, 6.93], [-8.61, 5.53, 9.3], [-10.89, 9.15, 8.66], [-8.55, 0.1, 8.44], [-10.77, 3.03, 8.14], [-10.12, 7.16, 9.72], [-7.1, 9.96, 9.81], [-6.99, 4.07, 9.83], [-9.85, 1.42, 10.01], [-0.01, 11.32, 11.22], [-8.48, 2.86, 11.3], [-0.07, 5.61, 11.25], [-8.53, 8.49, 11.31], [-7.15, 1.36, 12.6], [-9.84, 4.31, 12.65], [-10.04, 9.97, 12.75], [-7.04, 7.02, 12.8], [-8.52, 5.67, 14.12], [0.0, 8.5, 14.12], [-8.52, 11.33, 14.12], [-11.36, 2.83, 14.12], [-9.99, 7.02, 15.44], [-7.0, 9.97, 15.49], [-7.2, 4.31, 15.59], [-9.88, 1.36, 15.64], [-11.36, 0.0, 16.96], [-8.52, 2.83, 16.96], [-11.36, 5.67, 16.96], [-8.52, 8.5, 16.96], [-7.15, 1.36, 18.28], [-9.84, 4.31, 18.32], [-10.04, 9.97, 18.43], [-7.04, 7.02, 18.48], [-8.52, 5.67, 19.8], [-11.36, 8.5, 19.8], [-8.52, 0.0, 19.8], [0.0, 2.83, 19.8], [-9.99, 7.02, 21.12], [-7.0, 9.97, 21.16], [-7.2, 4.31, 21.27], [-9.88, 1.36, 21.32], [-11.36, 0.0, 22.64], [-8.52, 2.83, 22.64], [-11.36, 5.67, 22.64], [-8.52, 8.5, 22.64], [-7.15, 1.36, 23.96], [-9.84, 4.31, 24.0], [-9.99, 10.02, 24.12], [-7.04, 7.02, 24.14], [-8.45, 5.6, 25.49], [-0.08, 8.58, 25.4], [-8.4, -0.02, 25.52], [-11.24, 2.69, 25.48], [-9.95, 7.14, 26.62], [-6.92, 9.92, 26.84], [-7.19, 4.14, 26.93], [-9.72, 1.3, 27.14], [-11.35, 11.41, 28.42], [-9.1, 0.83, 29.57], [-11.29, 5.66, 27.91], [-9.0, 9.08, 28.25], [-9.72, 4.41, 29.37], [-7.32, 7.07, 29.02], [-10.05, 2.76, 41.25], [-7.87, 3.2, 39.97], [-10.05, 2.76, 38.72], [-0.88, 2.33, 37.41], [-10.06, 2.76, 36.12], [-7.88, 3.18, 34.8], [-10.08, 2.75, 33.5], [-7.88, 3.24, 32.28], [-10.01, 2.66, 30.98], [-10.92, 7.12, 41.25], [-8.74, 7.56, 39.97], [-10.93, 7.12, 38.72], [-1.76, 6.68, 37.41], [-10.93, 7.12, 36.12], [-8.74, 7.56, 34.8], [-10.92, 7.11, 33.47], [-8.71, 7.57, 32.26], [-10.9, 7.2, 30.94], [-1.31, 4.51, 41.25], [-10.49, 4.94, 39.97], [-1.32, 4.51, 38.72], [-3.5, 4.07, 37.41], [-1.32, 4.5, 36.12], [-10.5, 4.94, 34.8], [-1.31, 4.5, 33.46], [-10.47, 4.93, 32.13], [-1.32, 4.47, 30.93], [-0.44, 11.48, 41.25], [-9.62, 0.58, 39.97], [-0.44, 11.48, 38.72], [-2.63, 11.04, 37.41], [-0.45, 11.48, 36.12], [-9.62, 0.58, 34.8], [-0.45, 11.49, 33.45], [-9.66, 0.56, 32.24], [-0.5, 11.38, 30.66], [-2.19, 8.86, 41.25], [-11.36, 9.3, 39.97], [-2.19, 8.86, 38.72], [-4.38, 8.43, 37.41], [-2.2, 8.86, 36.12], [-11.36, 9.3, 34.8], [-2.18, 8.87, 33.47], [-11.34, 9.29, 32.19], [-2.13, 8.97, 30.87], [-3.94, 6.25, 41.25], [-1.75, 6.68, 39.97], [-3.94, 6.25, 38.72], [-6.13, 5.81, 37.41], [-3.94, 6.25, 36.12], [-1.75, 6.69, 34.8], [-3.92, 6.25, 33.5], [-1.76, 6.69, 32.16], [-4.04, 6.32, 30.94], [-5.68, 3.63, 41.25], [-3.5, 4.07, 39.97], [-5.68, 3.63, 38.72], [-7.87, 3.2, 37.41], [-5.69, 3.63, 36.12], [-3.5, 4.06, 34.79], [-5.68, 3.61, 33.53], [-3.54, 4.1, 32.17], [-5.73, 3.56, 30.98], [-3.06, 1.89, 41.25], [-0.88, 2.33, 39.97], [-3.06, 1.89, 38.72], [-5.25, 1.45, 37.41], [-3.07, 1.89, 36.12], [-0.9, 2.31, 34.78], [-3.09, 1.9, 33.42], [-0.9, 2.33, 32.15], [-3.11, 1.69, 30.71], [-4.81, 10.61, 41.25], [-2.63, 11.04, 39.97], [-4.81, 10.61, 38.72], [-7.0, 10.17, 37.41], [-4.82, 10.61, 36.12], [-2.63, 11.05, 34.79], [-4.81, 10.61, 33.46], [-2.64, 11.05, 32.21], [-4.78, 10.62, 30.75], [-6.56, 7.99, 41.25], [-4.38, 8.43, 39.97], [-6.56, 7.99, 38.72], [-8.75, 7.56, 37.41], [-6.56, 7.99, 36.12], [-4.37, 8.44, 34.8], [-6.54, 7.99, 33.53], [-4.37, 8.43, 32.17], [-6.49, 7.96, 30.99], [-8.3, 5.38, 41.25], [-6.12, 5.81, 39.97], [-8.31, 5.38, 38.72], [-10.49, 4.94, 37.41], [-8.31, 5.38, 36.12], [-6.12, 5.81, 34.82], [-8.31, 5.36, 33.53], [-6.13, 5.78, 32.29], [-8.23, 5.43, 30.97], [-7.43, 1.02, 41.25], [-5.25, 1.45, 39.97], [-7.43, 1.02, 38.72], [-9.62, 0.58, 37.41], [-7.44, 1.02, 36.12], [-5.26, 1.44, 34.79], [-7.47, 1.02, 33.42], [-5.28, 1.46, 32.17], [-6.78, 0.51, 30.21], [-9.18, 9.74, 41.25], [-7.0, 10.17, 39.97], [-9.18, 9.73, 38.72], [-11.37, 9.3, 37.41], [-9.18, 9.73, 36.12], [-6.99, 10.19, 34.8], [-9.18, 9.76, 33.5], [-7.01, 10.13, 32.19], [-9.16, 9.87, 30.91]], "largest_force_eV_per_A": 0.12}, "notes_on_the_results": {"known_limit": "Against measurements of liquid metals on crystals with a gap, this method's works of separation did worse than predicting no change. They are those of ideal, clean faces, and can be many times the measured ones, above all on diamond, SiC and nitrides. Our DFT code often warns that a k-mesh, which is shifted off Γ, lacks the crystal's symmetry. For 107 bulk crystals with that warning, the HSE06 gaps were within 0.1 eV of VASP's. Its effect on the slabs is untested. ", "warnings": ["Cu₂ZnSnSe₄'s bare levels, and so the dipole, are those of its partly filled plane, and may be far from a real surface's. So may the line-up, where the crystals hardly bond.", "r²SCAN all but closes Cu₂ZnSnSe₄'s gap, so its edges are less sure.", "The Fermi level has reached r²SCAN's own conduction band, whose carriers hold it back, so the barriers are less sure. The edges are read just behind the relaxed atoms.", "The joined cell has rearranged, moving an atom of Cu in Cu₂ZnSnSe₄ by 2.4 Å, and another search could end elsewhere.", "The crystals have begun to react or mix, and the values include that. These atoms have lost at least half of their shortest bonds to their own crystal, and are bonded to the other: 1 Se of Cu₂ZnSnSe₄ (from Sn to Si), 1 Cu of Cu₂ZnSnSe₄ (from Se to Si) and 1 Se of Cu₂ZnSnSe₄ (from Cu to Si)."]}, "run_times": ["structure search with the learned potential PET-MAD and D3 (245 atoms): 645 s on 16 vCPUs (AMD EPYC).", "r²SCAN+rVV10 potentials and edges of a bulk crystal in our DFT code (8 atoms): 9 s on 16 vCPUs (AMD EPYC).", "HSE06 band edges of a bulk crystal in our DFT code (8 atoms): 23 s on 16 vCPUs (Intel Xeon).", "r²SCAN+rVV10 relaxation of a slab in our DFT code, 6 runs (117 to 245 atoms): 89 to 3,690 s each on 16 vCPUs (AMD EPYC).", "r²SCAN+rVV10 single point of a slab in our DFT code, 3 runs (128 to 245 atoms): 244 to 1,173 s each on 60 vCPUs (Intel Xeon).", "r²SCAN+rVV10 single point of a slab in our DFT code, 2 runs (117 to 128 atoms): 79 to 412 s each on 16 vCPUs (AMD EPYC)."]}